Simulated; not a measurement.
{"series": "Ordered monolayers: R = octyl; bare TiC(100); 5.36 molecules per nm²", "what_changes": "the head", "about": "These values are gathered from the members' own records, and the series may have further members that aren't given here. A pair of members is compared in the methods that have both. The methods disagree on it if two put it in opposite orders, each by more than any stated margin, and it's otherwise too close to tell if one is within that margin. Signs are counted likewise. A percentage is null where the mean size is within the margin. Agreement between methods doesn't show that they're right.", "quantities": [{"quantity": "the energy of the equation, per molecule, in eV", "methods_and_checks": ["Plane-wave PAW DFT in VASP 6.6.1, at 0 K with no vibrations. rev-vdW-DF2 relaxed the structures, and r²SCAN+rVV10, optB88-vdW and BEEF-vdW are single points on those. This slab is thin: with four more planes, two layers' changes of work function moved by 0.10 and 0.06 eV (5 and 19%), and the energy moved by at most 0.05 eV (4%). These calculations missed our marks against measured monolayers, as their changes of work function are off by 69 to 87%, mostly too negative, and their energies are unchecked. A second, harder search of 55 random layers found a packing over 0.1 eV lower for 3 of them, by up to 0.3 eV (16%). It moved their changes of work function, which depend strongly on the packing, by about 0.14 eV (12%) on average, and by up to 1.6 eV."], "members": [{"member": "R–COOH → RCOO* + ½ H₂", "rev-vdW-DF2": -1.54, "r²SCAN+rVV10": -1.6, "optB88-vdW": -2.0, "BEEF-vdW": -1.12}, {"member": "R–NH₂ → RNH₂*", "rev-vdW-DF2": -1.37, "r²SCAN+rVV10": -1.46, "optB88-vdW": -1.69, "BEEF-vdW": -0.94}, {"member": "R–SH → RS* + ½ H₂", "rev-vdW-DF2": -1.28, "r²SCAN+rVV10": -1.26, "optB88-vdW": -1.5, "BEEF-vdW": -0.73}], "agreement": {"margin": 0.1, "all methods": {"on_each_member's_sign": {"agree": 3, "disagree": 0}, "on_each_pair's_order": {"agree": 2, "disagree": 0, "too_close_to_tell": 1}}, "r²SCAN+rVV10 against rev-vdW-DF2": {"on_each_member's_sign": {"agree": 3, "disagree": 0}, "on_each_pair's_order": {"agree": 2, "disagree": 0, "too_close_to_tell": 1}, "mean_difference": -0.0433, "mean_absolute_difference_as_percent_of_the_mean_size": 4.1, "mean_absolute_difference_in_changes_between_members_as_percent_of_their_mean_size": 42.3}, "optB88-vdW against rev-vdW-DF2": {"on_each_member's_sign": {"agree": 3, "disagree": 0}, "on_each_pair's_order": {"agree": 2, "disagree": 0, "too_close_to_tell": 1}, "mean_difference": -0.333, "mean_absolute_difference_as_percent_of_the_mean_size": 23.9, "mean_absolute_difference_in_changes_between_members_as_percent_of_their_mean_size": 92.3}, "BEEF-vdW against rev-vdW-DF2": {"on_each_member's_sign": {"agree": 3, "disagree": 0}, "on_each_pair's_order": {"agree": 2, "disagree": 0, "too_close_to_tell": 1}, "mean_difference": 0.467, "mean_absolute_difference_as_percent_of_the_mean_size": 33.4, "mean_absolute_difference_in_changes_between_members_as_percent_of_their_mean_size": 50.0}}}, {"quantity": "the change of work function, in eV", "methods_and_checks": ["Plane-wave PAW DFT in VASP 6.6.1, at 0 K with no vibrations. rev-vdW-DF2 relaxed the structures, and r²SCAN+rVV10, optB88-vdW and BEEF-vdW are single points on those. This slab is thin: with four more planes, two layers' changes of work function moved by 0.10 and 0.06 eV (5 and 19%), and the energy moved by at most 0.05 eV (4%). These calculations missed our marks against measured monolayers, as their changes of work function are off by 69 to 87%, mostly too negative, and their energies are unchecked. A second, harder search of 55 random layers found a packing over 0.1 eV lower for 3 of them, by up to 0.3 eV (16%). It moved their changes of work function, which depend strongly on the packing, by about 0.14 eV (12%) on average, and by up to 1.6 eV."], "members": [{"member": "R–COOH → RCOO* + ½ H₂", "rev-vdW-DF2": -0.38, "r²SCAN+rVV10": -0.35, "optB88-vdW": -0.34, "BEEF-vdW": -0.2}, {"member": "R–NH₂ → RNH₂*", "rev-vdW-DF2": -2.58, "r²SCAN+rVV10": -2.64, "optB88-vdW": -2.59, "BEEF-vdW": -2.54}, {"member": "R–SH → RS* + ½ H₂", "rev-vdW-DF2": -2.12, "r²SCAN+rVV10": -2.21, "optB88-vdW": -2.11, "BEEF-vdW": -2.0}], "agreement": {"margin": 0.3, "all methods": {"on_each_member's_sign": {"agree": 2, "disagree": 0, "too_close_to_tell": 1}, "on_each_pair's_order": {"agree": 3, "disagree": 0}}, "r²SCAN+rVV10 against rev-vdW-DF2": {"on_each_member's_sign": {"agree": 3, "disagree": 0}, "on_each_pair's_order": {"agree": 3, "disagree": 0}, "mean_difference": -0.04, "mean_absolute_difference_as_percent_of_the_mean_size": 3.5, "mean_absolute_difference_in_changes_between_members_as_percent_of_their_mean_size": 5.5}, "optB88-vdW against rev-vdW-DF2": {"on_each_member's_sign": {"agree": 3, "disagree": 0}, "on_each_pair's_order": {"agree": 3, "disagree": 0}, "mean_difference": 0.0133, "mean_absolute_difference_as_percent_of_the_mean_size": 1.2, "mean_absolute_difference_in_changes_between_members_as_percent_of_their_mean_size": 2.3}, "BEEF-vdW against rev-vdW-DF2": {"on_each_member's_sign": {"agree": 2, "disagree": 0, "too_close_to_tell": 1}, "on_each_pair's_order": {"agree": 3, "disagree": 0}, "mean_difference": 0.113, "mean_absolute_difference_as_percent_of_the_mean_size": 6.7, "mean_absolute_difference_in_changes_between_members_as_percent_of_their_mean_size": 6.4}}}]}